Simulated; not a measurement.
{"material": "Fm-3m TmN(100) on F-43m GaSb(110)", "family": "junctions of semiconductors and insulators", "design": {"substrate": "GaSb", "film": "TmN", "fit": 1}, "method": "One abrupt interface between two stoichiometric slabs in vacuum, at 0 K, with the film strained to the substrate. Indices are on the axes of each space group's standard setting. Each crystal was relaxed beforehand in r²SCAN+rVV10 in VASP. The learned potential PET-MAD ranked its faces and endings, and with D3 chose the arrangement, and but for magnetic metals and some other magnets set the film's thinning and inner displacements and each slab's far face, which DFT holds as they are. r²SCAN+rVV10 in our DFT code (PAW, 480 eV, dipole correction) relaxed up to 6 Å on each side of the interface, and the same atoms of each slab alone, for up to three pairs of endings. The values are those of the pair with the highest work of separation less the cost of its two cuts, which is the potential's less what the bare slabs gain in DFT. Band edges are those of the unstrained bulk crystals in HSE06, plus any spin–orbit shift from r²SCAN in VASP, lined up by the atoms' potentials in each slab's middle, and followed to the interface along any field there.", "check_against_measurements": {"summary": "The valence offsets were compared with published measurements on 103 pairs, whatever face was measured, and the conduction offsets on 40, many of them derived from measured gaps. They were 0.91 and 0.93 eV off (root mean square). Half of the valence offsets were within 0.38 eV, but 19 missed by over 1 eV, and the worst by 3.9 eV. Sorted afterwards, those with a face that is said to be made neutral by a partly filled plane, or with a warning of a field, did no better than predicting no change, and those with a gap of over 6 eV were about 1.2 eV off. The work and the dipole are unchecked. About a fifth of the library was added after this comparison: most of its magnets, ordered alloys and semimetals, every crystal of over 24 atoms, and those with Pr, Nd or a noble gas.", "properties": {"valence offset": {"bar": "missed, with a mean error in a change of 0.92 eV, against a bar of 0.35 and 1.76 for predicting no change", "least_change_taken_as_resolved": "0.95 eV"}, "conduction offset": {"bar": "missed, with a mean error in a change of 0.70 eV, against a bar of 0.35 and 1.42 for predicting no change", "least_change_taken_as_resolved": "0.95 eV"}}}, "known_limit": "Where our DFT code holds a lanthanide's 4f shell in the core, it uses pslibrary's PAW files with an added f projector. That projector was set by agreement with VASP, so a repeat in VASP isn't wholly independent. Our DFT code often warns that a k-mesh, which is shifted off Γ, lacks the crystal's symmetry. For 107 bulk crystals with that warning, the HSE06 gaps were within 0.1 eV of VASP's. Its effect on the slabs is untested.", "warnings": ["The 4f electrons of Tm are held in the core, as for a trivalent atom, by pslibrary's PAW files with an added f projector that was set by agreement with VASP.", "Nothing tests how far the two crystals would react in time, or whether this interface could be grown. Other faces, endings or oxygen contents can give very different values."], "caution": "Some of these results are doubtful; see the notes after them.", "substrate": {"formula": "GaSb", "space_group": "F-43m", "lattice_lengths_A": [6.11, 6.11, 6.11], "face": "(110)", "cells_in_the_ending": 1, "outer_planes_before_relaxing": "GaSb, GaSb at 2.2 Å", "on_the_relaxed_bare_face": "each element's outermost atom lies at a depth of 0.0 Å for Sb and 0.8 Å for Ga", "hse06_gap_eV": 0.61, "r2scan_rvv10_gap_without_spin_orbit_coupling_eV": 0.49, "spin_orbit_coupling_included": true, "bare_ionisation_energy_eV": 4.55, "bare_electron_affinity_eV": 3.94}, "film": {"formula": "TmN", "space_group": "Fm-3m", "lattice_lengths_A": [4.776, 4.776, 4.776], "face": "(100)", "cells_in_the_ending": 1, "outer_planes_before_relaxing": "TmN, TmN at 2.4 Å", "on_the_relaxed_bare_face": "each element's outermost atom lies at a depth of 0.0 Å for Tm and 0.0 Å for N", "note": "The lattice lengths are the unstrained crystal's, and the bare levels the strained film's.", "hse06_gap_eV": 0.94, "r2scan_rvv10_gap_without_spin_orbit_coupling_eV": 0.48, "spin_orbit_coupling_included": true, "bare_ionisation_energy_eV": 4.2, "bare_electron_affinity_eV": 3.27}, "fit": "9 cells of TmN(100) on 4 of GaSb(110), with [01-2] along [1-1-1], in 105.6 Å² and 268 atoms; the film is strained by +4.4% and −1.5% in the plane and −0.4% along its normal", "values": {"valence_offset_eV": -1.21, "conduction_offset_eV": -0.88, "work_of_separation_J_per_m2": 0.55, "shortest_distance_across_A": 2.02, "interface_dipole_eV": -1.55, "alignment": "a broken gap (type III), with the lower conduction edge in TmN and the higher valence edge in GaSb"}, "standard_errors": {"valence_offset_eV": 0.2, "conduction_offset_eV": 0.2, "interface_dipole_eV": 0.2}, "definitions": {"valence_offset_eV": "The film's valence edge less the substrate's.", "conduction_offset_eV": "The film's conduction edge less the substrate's.", "work_of_separation_J_per_m2": "The energy to part the interface into two relaxed slabs, with the film still strained.", "shortest_distance_across_A": "The shortest distance between an atom of the substrate and one of the film.", "interface_dipole_eV": "How far joining raises the film's levels against the substrate's, from where a common vacuum level puts them.", "standard_errors": "Rough allowances for tied endings, a field in a slab, charge in r²SCAN's bands or a semimetal's gap on the k-mesh. They aren't statistical, and leave out the method's own error."}, "search": ["the learned potential PET-MAD, with D3's dispersion, relaxed 32 placings, and has a work of separation of 0.68 J/m² for this one", "GaSb ends, before relaxing and in one cell of its face, in GaSb, GaSb at 2.2 Å", "TmN ends, before relaxing and in one cell of its face, in TmN, TmN at 2.4 Å", "the potential has no spin, and was given Y in place of Tm"], "other_endings": [], "bonding": "shortest distance across 2.02 Å (N–Ga, the film's atom first); contacts within 1.17 times their covalent radii and 0.7 Å of both atoms' shortest: N–Ga 1.9 per nm² at 2.02–2.03 Å, Tm–Sb 7.6 per nm² at 3.11–3.66 Å", "structure": {"cell_A": [[8.64, 6.11, 0.0], [-8.64, 6.11, 0.0], [0.0, 0.0, 60.48]], "symbols": "Ga Sb Ga Sb Ga Sb Ga Sb Ga Sb Ga Sb Ga Sb Ga Sb Ga Sb Ga Sb Ga Sb Ga Sb Ga Sb Ga Sb Ga Sb Ga Sb Ga Sb Ga Sb Ga Sb Ga Sb Ga Sb Ga Sb Ga Sb Ga Sb Ga Sb Ga Sb Ga Sb Ga Sb Ga Sb Ga Sb Ga Sb Ga Sb Ga Sb Ga Sb Ga Sb Ga Sb Ga Sb Ga Sb Ga Sb Ga Sb Ga Sb Ga Sb Ga Sb Ga Sb Tm N Tm N Tm N Tm N Tm N Tm N Tm N Tm N Tm N Tm N Tm N Tm N Tm N Tm N Tm N Tm N Tm N Tm N Tm N Tm N Tm N Tm N Tm N Tm N Tm N Tm N Tm N Tm N Tm N Tm N Tm N Tm N Tm N Tm N Tm N Tm N Tm N Tm N Tm N Tm N Tm N Tm N Tm N Tm N Tm N Tm N Tm N Tm N Tm N Tm N Tm N Tm N Tm N Tm N Tm N Tm N Tm N Tm N Tm N Tm N Tm N Tm N Tm N Tm N Tm N Tm N Tm N Tm N Tm N Tm N Tm N Tm N Tm N Tm N Tm N Tm N Tm N Tm N Tm N Tm N Tm N Tm N Tm N Tm N Tm N Tm N Tm N Tm N Tm N Tm N", "substrate_atoms": 88, "positions_from_the_learned_potential_A": [[-0.01, 6.57, 7.84], [-2.17, 7.85, 7.06], [-2.16, 9.14, 9.39], [0.0, 10.68, 9.52], [-4.32, 6.12, 11.67], [-2.16, 7.66, 11.63], [-2.16, 9.16, 13.81], [4.32, 4.58, 13.81], [-4.32, 6.11, 15.97], [-2.16, 7.64, 15.97], [-2.16, 9.16, 18.13], [4.32, 4.58, 18.13], [-4.32, 6.11, 20.29], [-2.16, 7.64, 20.29], [-2.16, 9.16, 22.45], [4.32, 4.58, 22.45], [-4.37, 6.11, 24.59], [-2.21, 7.61, 24.57], [-2.27, 9.13, 26.71], [4.36, 4.73, 27.08], [-4.42, 6.4, 28.38], [-2.31, 7.79, 28.98], [-4.33, 6.57, 7.84], [2.15, 1.74, 7.06], [2.16, 3.03, 9.39], [4.32, 4.57, 9.52], [0.0, 0.01, 11.67], [2.16, 1.55, 11.63], [2.16, 3.05, 13.81], [-0.0, 4.58, 13.81], [0.0, 0.0, 15.97], [2.16, 1.53, 15.97], [2.16, 3.05, 18.13], [-0.0, 4.58, 18.13], [0.0, 0.0, 20.29], [-6.48, 7.64, 20.29], [2.16, 3.05, 22.45], [-0.0, 4.58, 22.45], [-8.61, 6.12, 24.59], [2.16, 1.6, 24.64], [2.21, 3.21, 26.78], [0.0, 4.69, 26.96], [-0.08, 0.2, 28.2], [2.01, 1.57, 28.85], [4.31, 6.57, 7.84], [2.15, 7.85, 7.06], [2.16, 9.14, 9.39], [-4.32, 4.57, 9.52], [0.0, 6.12, 11.67], [2.16, 7.66, 11.63], [2.16, 9.16, 13.81], [-0.0, 10.69, 13.81], [0.0, 6.11, 15.97], [2.16, 7.64, 15.97], [2.16, 9.16, 18.13], [-0.0, 10.69, 18.13], [0.0, 6.11, 20.29], [2.16, 7.64, 20.29], [2.16, 9.16, 22.45], [-0.0, 10.69, 22.45], [-0.03, 6.09, 24.67], [2.18, 7.54, 24.52], [2.19, 8.91, 26.72], [0.01, 10.45, 26.57], [-0.15, 6.05, 29.37], [2.03, 7.9, 29.13], [-0.01, 0.46, 7.84], [-2.17, 1.74, 7.06], [-2.16, 3.03, 9.39], [0.0, 4.57, 9.52], [4.32, 6.12, 11.67], [-2.16, 1.55, 11.63], [-2.16, 3.05, 13.81], [-4.32, 4.58, 13.81], [4.32, 6.11, 15.97], [-2.16, 1.53, 15.97], [-2.16, 3.05, 18.13], [-4.32, 4.58, 18.13], [4.32, 6.11, 20.29], [6.48, 7.64, 20.29], [-2.16, 3.05, 22.45], [-4.32, 4.58, 22.45], [4.35, 6.03, 24.72], [6.49, 7.62, 24.58], [-2.08, 3.1, 26.68], [-4.36, 4.45, 26.68], [4.4, 6.43, 29.46], [-1.99, 1.79, 28.96], [-5.09, 4.78, 53.42], [-2.69, 5.12, 53.38], [-2.69, 5.12, 51.03], [-5.09, 4.79, 51.05], [-5.09, 4.78, 48.56], [-2.69, 5.12, 48.56], [-2.69, 5.12, 46.18], [-5.09, 4.78, 46.18], [-5.09, 4.78, 43.8], [-2.69, 5.12, 43.8], [-2.69, 5.12, 41.42], [-5.09, 4.78, 41.42], [-5.09, 4.78, 39.04], [-2.69, 5.12, 39.04], [-2.69, 5.12, 36.66], [-5.09, 4.78, 36.66], [-5.09, 4.79, 34.2], [-2.64, 5.14, 34.15], [-2.72, 5.13, 31.73], [-5.07, 4.79, 31.85], [1.63, 8.18, 53.42], [4.03, 8.52, 53.38], [4.03, 8.52, 51.03], [1.63, 8.18, 51.05], [1.63, 8.18, 48.56], [4.03, 8.52, 48.56], [4.03, 8.52, 46.18], [1.63, 8.18, 46.18], [1.63, 8.18, 43.8], [4.03, 8.52, 43.8], [4.03, 8.52, 41.42], [1.63, 8.18, 41.42], [1.63, 8.18, 39.04], [4.03, 8.52, 39.04], [4.03, 8.52, 36.66], [1.63, 8.18, 36.66], [1.64, 8.18, 34.21], [4.03, 8.49, 34.16], [4.01, 8.59, 31.77], [1.59, 8.17, 31.97], [-0.29, 5.46, 53.42], [2.11, 5.8, 53.38], [2.11, 5.8, 51.03], [-0.29, 5.47, 51.05], [-0.29, 5.46, 48.56], [2.11, 5.8, 48.56], [2.11, 5.8, 46.18], [-0.29, 5.46, 46.18], [-0.29, 5.46, 43.8], [2.11, 5.8, 43.8], [2.11, 5.8, 41.42], [-0.29, 5.46, 41.42], [-0.29, 5.46, 39.04], [2.11, 5.8, 39.04], [2.11, 5.8, 36.66], [-0.29, 5.46, 36.66], [-0.29, 5.46, 34.25], [2.11, 5.8, 34.13], [2.12, 5.79, 31.75], [-0.25, 5.47, 31.28], [0.67, 0.71, 53.42], [-5.57, 7.16, 53.38], [-5.57, 7.16, 51.03], [0.67, 0.71, 51.05], [0.67, 0.71, 48.56], [-5.57, 7.16, 48.56], [-5.57, 7.16, 46.18], [0.67, 0.71, 46.18], [0.67, 0.71, 43.8], [-5.57, 7.16, 43.8], [-5.57, 7.16, 41.42], [0.67, 0.71, 41.42], [0.67, 0.71, 39.04], [-5.57, 7.16, 39.04], [-5.57, 7.16, 36.66], [0.67, 0.71, 36.66], [0.68, 0.71, 34.19], [-5.58, 7.15, 34.2], [-5.55, 7.15, 31.79], [0.64, 0.69, 31.9], [-1.25, 10.21, 53.42], [1.15, 10.56, 53.38], [1.15, 10.56, 51.03], [-1.25, 10.22, 51.05], [-1.25, 10.22, 48.56], [1.15, 10.56, 48.56], [1.15, 10.56, 46.18], [-1.25, 10.22, 46.18], [-1.25, 10.22, 43.8], [1.15, 10.56, 43.8], [1.15, 10.56, 41.42], [-1.25, 10.22, 41.42], [-1.25, 10.22, 39.04], [1.15, 10.56, 39.04], [1.15, 10.56, 36.66], [-1.25, 10.22, 36.66], [-1.25, 10.23, 34.19], [1.16, 10.57, 34.17], [1.17, 10.55, 31.74], [-1.23, 10.22, 31.87], [-3.17, 7.5, 53.42], [-0.77, 7.84, 53.38], [-0.77, 7.84, 51.03], [-3.17, 7.5, 51.05], [-3.17, 7.5, 48.56], [-0.77, 7.84, 48.56], [-0.77, 7.84, 46.18], [-3.17, 7.5, 46.18], [-3.17, 7.5, 43.8], [-0.77, 7.84, 43.8], [-0.77, 7.84, 41.42], [-3.17, 7.5, 41.42], [-3.17, 7.5, 39.04], [-0.77, 7.84, 39.04], [-0.77, 7.84, 36.66], [-3.17, 7.5, 36.66], [-3.16, 7.5, 34.21], [-0.77, 7.81, 34.17], [-0.77, 7.92, 31.79], [-3.2, 7.48, 31.95], [-2.21, 2.75, 53.42], [0.19, 3.09, 53.38], [0.19, 3.09, 51.03], [-2.21, 2.75, 51.05], [-2.21, 2.75, 48.56], [0.19, 3.09, 48.56], [0.19, 3.09, 46.18], [-2.21, 2.75, 46.18], [-2.21, 2.75, 43.8], [0.19, 3.09, 43.8], [0.19, 3.09, 41.42], [-2.21, 2.75, 41.42], [-2.21, 2.75, 39.04], [0.19, 3.09, 39.04], [0.19, 3.09, 36.66], [-2.21, 2.75, 36.66], [-2.2, 2.75, 34.17], [0.18, 3.13, 34.11], [0.22, 3.01, 31.64], [-2.28, 2.82, 31.92], [4.51, 6.14, 53.42], [6.91, 6.48, 53.38], [6.91, 6.48, 51.03], [4.51, 6.14, 51.05], [4.51, 6.14, 48.56], [6.91, 6.48, 48.56], [6.91, 6.48, 46.18], [4.51, 6.14, 46.18], [4.51, 6.14, 43.8], [6.91, 6.48, 43.8], [6.91, 6.48, 41.42], [4.51, 6.14, 41.42], [4.51, 6.14, 39.04], [6.91, 6.48, 39.04], [6.91, 6.48, 36.66], [4.51, 6.14, 36.66], [4.52, 6.14, 34.22], [6.87, 6.48, 34.15], [6.97, 6.45, 31.76], [4.5, 6.09, 31.43], [2.59, 3.43, 53.42], [4.99, 3.77, 53.38], [4.99, 3.77, 51.03], [2.59, 3.43, 51.05], [2.59, 3.43, 48.56], [4.99, 3.77, 48.56], [4.99, 3.77, 46.18], [2.59, 3.43, 46.18], [2.59, 3.43, 43.8], [4.99, 3.77, 43.8], [4.99, 3.77, 41.42], [2.59, 3.43, 41.42], [2.59, 3.43, 39.04], [4.99, 3.77, 39.04], [4.99, 3.77, 36.66], [2.59, 3.43, 36.66], [2.59, 3.42, 34.17], [4.99, 3.81, 34.13], [5.01, 3.68, 31.69], [2.59, 3.46, 31.88]], "relaxed_positions_A": [[-0.01, 6.57, 7.84], [-2.17, 7.85, 7.06], [-2.16, 9.14, 9.39], [0.0, 10.68, 9.52], [-4.32, 6.12, 11.67], [-2.16, 7.66, 11.63], [-2.16, 9.16, 13.81], [4.32, 4.58, 13.81], [-4.32, 6.11, 15.97], [-2.16, 7.64, 15.97], [-2.16, 9.16, 18.13], [4.32, 4.58, 18.13], [-4.32, 6.11, 20.29], [-2.16, 7.64, 20.29], [-2.16, 9.16, 22.45], [4.32, 4.58, 22.45], [-4.36, 6.1, 24.61], [-2.19, 7.6, 24.57], [-2.22, 9.12, 26.7], [4.4, 4.74, 27.11], [-4.37, 6.39, 28.39], [-2.27, 7.83, 29.0], [-4.33, 6.57, 7.84], [2.15, 1.74, 7.06], [2.16, 3.03, 9.39], [4.32, 4.57, 9.52], [0.0, 0.01, 11.67], [2.16, 1.55, 11.63], [2.16, 3.05, 13.81], [0.0, 4.58, 13.81], [0.0, 0.0, 15.97], [2.16, 1.53, 15.97], [2.16, 3.05, 18.13], [0.0, 4.58, 18.13], [0.0, 0.0, 20.29], [-6.48, 7.64, 20.29], [2.16, 3.05, 22.45], [0.0, 4.58, 22.45], [-8.59, 6.12, 24.6], [2.18, 1.6, 24.65], [2.26, 3.21, 26.79], [0.05, 4.7, 27.02], [-0.03, 0.16, 28.15], [2.05, 1.56, 28.85], [4.31, 6.57, 7.84], [2.15, 7.85, 7.06], [2.16, 9.14, 9.39], [-4.32, 4.57, 9.52], [0.0, 6.12, 11.67], [2.16, 7.66, 11.63], [2.16, 9.16, 13.81], [0.0, 10.69, 13.81], [0.0, 6.11, 15.97], [2.16, 7.64, 15.97], [2.16, 9.16, 18.13], [0.0, 10.69, 18.13], [0.0, 6.11, 20.29], [2.16, 7.64, 20.29], [2.16, 9.16, 22.45], [0.0, 10.69, 22.45], [-0.01, 6.09, 24.69], [2.2, 7.52, 24.5], [2.24, 8.83, 26.73], [0.08, 10.39, 26.56], [-0.14, 6.08, 29.45], [2.04, 7.98, 29.22], [-0.01, 0.46, 7.84], [-2.17, 1.74, 7.06], [-2.16, 3.03, 9.39], [0.0, 4.57, 9.52], [4.32, 6.12, 11.67], [-2.16, 1.55, 11.63], [-2.16, 3.05, 13.81], [-4.32, 4.58, 13.81], [4.32, 6.11, 15.97], [-2.16, 1.53, 15.97], [-2.16, 3.05, 18.13], [-4.32, 4.58, 18.13], [4.32, 6.11, 20.29], [6.48, 7.64, 20.29], [-2.16, 3.05, 22.45], [-4.32, 4.58, 22.45], [4.37, 6.04, 24.72], [6.51, 7.63, 24.61], [-2.03, 3.1, 26.71], [-4.33, 4.42, 26.7], [4.41, 6.47, 29.53], [-1.91, 1.74, 28.99], [-5.12, 4.81, 53.23], [-2.72, 5.15, 53.19], [-2.72, 5.15, 50.84], [-5.12, 4.82, 50.86], [-5.12, 4.81, 48.36], [-2.72, 5.15, 48.36], [-2.72, 5.15, 45.98], [-5.12, 4.81, 45.98], [-5.12, 4.81, 43.6], [-2.72, 5.15, 43.6], [-2.72, 5.15, 41.23], [-5.12, 4.81, 41.23], [-5.12, 4.81, 38.85], [-2.72, 5.15, 38.85], [-2.72, 5.15, 36.47], [-5.12, 4.81, 36.47], [-5.14, 4.83, 34.12], [-2.67, 5.18, 34.08], [-2.77, 5.17, 31.76], [-5.11, 4.82, 31.84], [1.6, 8.21, 53.23], [4.0, 8.55, 53.19], [4.0, 8.55, 50.84], [1.6, 8.21, 50.86], [1.6, 8.21, 48.36], [4.0, 8.55, 48.36], [4.0, 8.55, 45.98], [1.6, 8.21, 45.98], [1.6, 8.21, 43.6], [4.0, 8.55, 43.6], [4.0, 8.55, 41.23], [1.6, 8.21, 41.23], [1.6, 8.21, 38.85], [4.0, 8.55, 38.85], [4.0, 8.55, 36.47], [1.6, 8.21, 36.47], [1.62, 8.2, 34.11], [3.99, 8.52, 34.08], [4.0, 8.66, 31.77], [1.52, 8.21, 31.93], [-0.32, 5.49, 53.23], [2.08, 5.83, 53.19], [2.08, 5.83, 50.84], [-0.32, 5.5, 50.86], [-0.32, 5.49, 48.36], [2.08, 5.83, 48.36], [2.08, 5.83, 45.98], [-0.32, 5.49, 45.98], [-0.32, 5.49, 43.6], [2.08, 5.83, 43.6], [2.08, 5.83, 41.23], [-0.32, 5.49, 41.23], [-0.32, 5.49, 38.85], [2.08, 5.83, 38.85], [2.08, 5.83, 36.47], [-0.32, 5.49, 36.47], [-0.32, 5.49, 34.13], [2.08, 5.83, 34.05], [2.1, 5.79, 31.74], [-0.27, 5.49, 31.39], [0.64, 0.74, 53.23], [-5.6, 7.19, 53.19], [-5.6, 7.19, 50.84], [0.64, 0.74, 50.86], [0.64, 0.74, 48.36], [-5.6, 7.19, 48.36], [-5.6, 7.19, 45.98], [0.64, 0.74, 45.98], [0.64, 0.74, 43.6], [-5.6, 7.19, 43.6], [-5.6, 7.19, 41.23], [0.64, 0.74, 41.23], [0.64, 0.74, 38.85], [-5.6, 7.19, 38.85], [-5.6, 7.19, 36.47], [0.64, 0.74, 36.47], [0.66, 0.74, 34.11], [-5.63, 7.18, 34.12], [-5.59, 7.17, 31.78], [0.59, 0.7, 31.87], [-1.28, 10.24, 53.23], [1.12, 10.59, 53.19], [1.12, 10.59, 50.84], [-1.28, 10.25, 50.86], [-1.28, 10.25, 48.36], [1.12, 10.58, 48.36], [1.12, 10.58, 45.98], [-1.28, 10.25, 45.98], [-1.28, 10.25, 43.6], [1.12, 10.58, 43.6], [1.12, 10.58, 41.23], [-1.28, 10.25, 41.23], [-1.28, 10.25, 38.85], [1.12, 10.58, 38.85], [1.12, 10.58, 36.47], [-1.28, 10.25, 36.47], [-1.29, 10.26, 34.12], [1.14, 10.6, 34.1], [1.13, 10.58, 31.77], [-1.25, 10.25, 31.85], [-3.2, 7.53, 53.23], [-0.8, 7.87, 53.19], [-0.8, 7.87, 50.84], [-3.2, 7.53, 50.86], [-3.2, 7.53, 48.36], [-0.8, 7.87, 48.36], [-0.8, 7.87, 45.98], [-3.2, 7.53, 45.98], [-3.2, 7.53, 43.6], [-0.8, 7.87, 43.6], [-0.8, 7.87, 41.23], [-3.2, 7.53, 41.23], [-3.2, 7.53, 38.85], [-0.8, 7.87, 38.85], [-0.8, 7.87, 36.47], [-3.2, 7.53, 36.47], [-3.19, 7.52, 34.12], [-0.81, 7.84, 34.09], [-0.79, 7.97, 31.79], [-3.3, 7.51, 31.92], [-2.24, 2.78, 53.23], [0.16, 3.12, 53.19], [0.16, 3.12, 50.84], [-2.24, 2.78, 50.86], [-2.24, 2.78, 48.36], [0.16, 3.12, 48.36], [0.16, 3.12, 45.98], [-2.24, 2.78, 45.98], [-2.24, 2.78, 43.6], [0.16, 3.12, 43.6], [0.16, 3.12, 41.23], [-2.24, 2.78, 41.23], [-2.24, 2.78, 38.85], [0.16, 3.12, 38.85], [0.16, 3.12, 36.47], [-2.24, 2.78, 36.47], [-2.22, 2.77, 34.07], [0.15, 3.15, 34.04], [0.19, 3.03, 31.64], [-2.36, 2.9, 31.89], [4.48, 6.17, 53.23], [6.88, 6.51, 53.19], [6.88, 6.51, 50.84], [4.48, 6.17, 50.86], [4.48, 6.17, 48.36], [6.88, 6.51, 48.36], [6.88, 6.51, 45.98], [4.48, 6.17, 45.98], [4.48, 6.17, 43.6], [6.88, 6.51, 43.6], [6.88, 6.51, 41.23], [4.48, 6.17, 41.23], [4.48, 6.17, 38.85], [6.88, 6.51, 38.85], [6.88, 6.51, 36.47], [4.48, 6.17, 36.47], [4.5, 6.17, 34.1], [6.84, 6.5, 34.08], [6.96, 6.44, 31.75], [4.48, 6.11, 31.52], [2.56, 3.46, 53.23], [4.96, 3.8, 53.19], [4.96, 3.8, 50.84], [2.56, 3.46, 50.86], [2.56, 3.46, 48.36], [4.96, 3.8, 48.36], [4.96, 3.8, 45.98], [2.56, 3.46, 45.98], [2.56, 3.46, 43.6], [4.96, 3.8, 43.6], [4.96, 3.8, 41.23], [2.56, 3.46, 41.23], [2.56, 3.46, 38.85], [4.96, 3.8, 38.85], [4.96, 3.8, 36.47], [2.56, 3.46, 36.47], [2.55, 3.45, 34.08], [4.97, 3.83, 34.07], [4.97, 3.7, 31.72], [2.55, 3.5, 31.85]], "largest_force_eV_per_A": 0.054}, "notes_on_the_results": {"warnings": ["In r²SCAN's narrower gaps the two crystals' bands overlap, so charge that passes between them may make the offsets too small."]}, "run_times": ["structure search with the learned potential PET-MAD and D3 (268 atoms): 379 s on 16 vCPUs (Intel Xeon).", "r²SCAN+rVV10 potentials and edges of a bulk crystal in our DFT code, 2 runs (2 atoms): 4 s each on 16 vCPUs (AMD EPYC).", "HSE06 band edges of a bulk crystal in our DFT code (2 atoms): 8 s on 16 vCPUs (AMD EPYC).", "HSE06 band edges of a bulk crystal in our DFT code (2 atoms): 7 s on 16 vCPUs (AMD EPYC).", "r²SCAN+rVV10 relaxation of a slab in our DFT code, 3 runs (88 to 268 atoms): 76 to 1,449 s each on 16 vCPUs (AMD EPYC).", "r²SCAN+rVV10 single point of a slab in our DFT code, 3 runs (88 to 268 atoms): 61 to 510 s each on 16 vCPUs (AMD EPYC)."]}